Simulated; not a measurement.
{"series": "Adsorption of oxidants on fluorinated MgO(111), with 13.1 bridging F per nm²", "what_changes": "the oxidant", "about": "These values are gathered from the members' own records, and the series may have further members that aren't given here. A pair of members is compared in the methods that have both. The methods disagree on it if two put it in opposite orders, each by more than any stated margin, and it's otherwise too close to tell if one is within that margin. Signs are counted likewise. A percentage is null where the mean size is within the margin. Agreement between methods doesn't show that they're right.", "quantities": [{"quantity": "adsorption energy, in eV", "methods_and_checks": ["Plane-wave PAW DFT, with one adsorbate in a periodic slab's cell. A learned potential proposed the poses, r²SCAN+rVV10 relaxed the best, and the other functionals took its lowest structure, which they relaxed again on metals and left as it was elsewhere, so another form may be lower in them. Each value is for the lowest structure found in which the adsorbate stays whole, counted from the clean slab and the free adsorbate, and is negative for binding. A member that reacted in every start, or in effect in its lowest structure, is missing. Reactions weren't searched for and no barrier was calculated, so a member with no remark on a lower product may be only metastable too. Members can also differ in their cell, as each one's coverage shows, and unlike surfaces in their slab's thickness and in how fully they're ended."], "members": [{"member": "H2O", "note": "1.1 per nm²; no bond to the surface; its class is unchecked against measurements", "r²SCAN+rVV10": -0.14, "rev-vdW-DF2": -0.09, "RPBE-D3": -0.12, "HSE06-D3": -0.14, "ωB97M-V": -0.12}, {"member": "O2", "note": "1.1 per nm²; no bond to the surface; its class is unchecked against measurements", "r²SCAN+rVV10": -0.11, "rev-vdW-DF2": -0.07, "RPBE-D3": -0.09, "HSE06-D3": -0.1, "ωB97M-V": -0.1}, {"member": "O3", "note": "1.1 per nm²; no bond to the surface; its class is unchecked against measurements", "r²SCAN+rVV10": -0.18, "rev-vdW-DF2": -0.12, "RPBE-D3": -0.12, "HSE06-D3": -0.15, "ωB97M-V": -0.15}], "agreement": {"margin": 0.05, "all methods": {"on_each_member's_sign": {"agree": 3, "disagree": 0}, "on_each_pair's_order": {"agree": 0, "disagree": 0, "too_close_to_tell": 3}}, "rev-vdW-DF2 against r²SCAN+rVV10": {"on_each_member's_sign": {"agree": 3, "disagree": 0}, "on_each_pair's_order": {"agree": 0, "disagree": 0, "too_close_to_tell": 3}, "mean_difference": 0.05, "mean_absolute_difference_as_percent_of_the_mean_size": 34.9, "mean_absolute_difference_in_changes_between_members_as_percent_of_their_mean_size": null}, "RPBE-D3 against r²SCAN+rVV10": {"on_each_member's_sign": {"agree": 3, "disagree": 0}, "on_each_pair's_order": {"agree": 0, "disagree": 0, "too_close_to_tell": 3}, "mean_difference": 0.0333, "mean_absolute_difference_as_percent_of_the_mean_size": 23.3, "mean_absolute_difference_in_changes_between_members_as_percent_of_their_mean_size": null}, "HSE06-D3 against r²SCAN+rVV10": {"on_each_member's_sign": {"agree": 3, "disagree": 0}, "on_each_pair's_order": {"agree": 0, "disagree": 0, "too_close_to_tell": 3}, "mean_difference": 0.0133, "mean_absolute_difference_as_percent_of_the_mean_size": 9.3, "mean_absolute_difference_in_changes_between_members_as_percent_of_their_mean_size": null}, "ωB97M-V against r²SCAN+rVV10": {"on_each_member's_sign": {"agree": 3, "disagree": 0}, "on_each_pair's_order": {"agree": 0, "disagree": 0, "too_close_to_tell": 3}, "mean_difference": 0.02, "mean_absolute_difference_as_percent_of_the_mean_size": 14.0, "mean_absolute_difference_in_changes_between_members_as_percent_of_their_mean_size": null}}}]}